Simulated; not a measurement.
{"material": "Immm LiC(112) on Immm Sr₂PdO₃(001)", "family": "junctions of semiconductors and insulators", "design": {"substrate": "Sr2PdO3", "film": "LiC", "fit": 1}, "method": "One abrupt interface between two stoichiometric slabs in vacuum, at 0 K, with the film strained to the substrate. Indices are on the axes of each space group's standard setting. Each crystal was relaxed beforehand in r²SCAN+rVV10 in VASP. The learned potential PET-MAD ranked its faces and endings, and with D3 chose the arrangement, and but for magnetic metals and some other magnets set the film's thinning and inner displacements and each slab's far face, which DFT holds as they are. r²SCAN+rVV10 in our DFT code (PAW, 480 eV, dipole correction) relaxed up to 6 Å on each side of the interface, and the same atoms of each slab alone, for up to three pairs of endings. The values are those of the pair with the highest work of separation less the cost of its two cuts, which is the potential's less what the bare slabs gain in DFT. Band edges are those of the unstrained bulk crystals in HSE06, plus any spin–orbit shift from r²SCAN in VASP, lined up by the atoms' potentials in each slab's middle, and followed to the interface along any field there.", "check_against_measurements": {"summary": "The valence offsets were compared with published measurements on 103 pairs, whatever face was measured, and the conduction offsets on 40, many of them derived from measured gaps. They were 0.91 and 0.93 eV off (root mean square). Half of the valence offsets were within 0.38 eV, but 19 missed by over 1 eV, and the worst by 3.9 eV. Sorted afterwards, those with a face that is said to be made neutral by a partly filled plane, or with a warning of a field, did no better than predicting no change, and those with a gap of over 6 eV were about 1.2 eV off. The work and the dipole are unchecked. About a fifth of the library was added after this comparison: most of its magnets, ordered alloys and semimetals, every crystal of over 24 atoms, and those with Pr, Nd or a noble gas.", "properties": {"valence offset": {"bar": "missed, with a mean error in a change of 0.92 eV, against a bar of 0.35 and 1.76 for predicting no change", "least_change_taken_as_resolved": "0.95 eV"}, "conduction offset": {"bar": "missed, with a mean error in a change of 0.70 eV, against a bar of 0.35 and 1.42 for predicting no change", "least_change_taken_as_resolved": "0.95 eV"}}}, "known_limit": "Our DFT code often warns that a k-mesh, which is shifted off Γ, lacks the crystal's symmetry. For 107 bulk crystals with that warning, the HSE06 gaps were within 0.1 eV of VASP's. Its effect on the slabs is untested.", "warnings": ["Nothing tests whether the two crystals would react, or whether this interface could be grown. Other faces, endings or oxygen contents can give very different values."], "caution": "Some of these results are doubtful; see the notes after them.", "substrate": {"formula": "Sr2PdO3", "space_group": "Immm", "lattice_lengths_A": [3.518, 3.992, 12.779], "face": "(001)", "cells_in_the_ending": 1, "outer_planes_before_relaxing": "SrO, PdO at 2.0 Å", "hse06_gap_eV": 2.03, "r2scan_rvv10_gap_without_spin_orbit_coupling_eV": 0.57, "spin_orbit_coupling_included": true, "bare_ionisation_energy_eV": 3.9, "bare_electron_affinity_eV": 1.87}, "film": {"formula": "LiC", "space_group": "Immm", "lattice_lengths_A": [3.582, 4.812, 5.329], "face": "(112)", "cells_in_the_ending": 1, "outer_planes_before_relaxing": "Li₂C, C at 0.5 Å, Li₂C at 2.1 Å, C at 2.5 Å", "note": "The lattice lengths are the unstrained crystal's, and the bare levels the strained film's.", "hse06_gap_eV": 4.64, "r2scan_rvv10_gap_without_spin_orbit_coupling_eV": 3.68, "spin_orbit_coupling_included": false, "bare_ionisation_energy_eV": 6.94, "bare_electron_affinity_eV": 2.3}, "fit": "3 cells of LiC(112) on 5 of Sr₂PdO₃(001), with [11-1] along [010], in 70.2 Å² and 240 atoms; the film is strained by +0.3% and −0.7% in the plane and +0.0% along its normal", "values": {"valence_offset_eV": -1.8, "conduction_offset_eV": 0.82, "work_of_separation_J_per_m2": 0.73, "shortest_distance_across_A": 1.89, "interface_dipole_eV": 1.24, "alignment": "straddling (type I), with the lower conduction edge in Sr₂PdO₃ and the higher valence edge in Sr₂PdO₃"}, "standard_errors": {}, "definitions": {"valence_offset_eV": "The film's valence edge less the substrate's.", "conduction_offset_eV": "The film's conduction edge less the substrate's.", "work_of_separation_J_per_m2": "The energy to part the interface into two relaxed slabs, with the film still strained.", "shortest_distance_across_A": "The shortest distance between an atom of the substrate and one of the film.", "interface_dipole_eV": "How far joining raises the film's levels against the substrate's, from where a common vacuum level puts them."}, "search": ["the learned potential PET-MAD, with D3's dispersion, relaxed 32 placings, and has a work of separation of 0.79 J/m² for this one", "Sr₂PdO₃ ends, before relaxing and in one cell of its face, in SrO, PdO at 2.0 Å", "LiC ends, before relaxing and in one cell of its face, in Li₂C, C at 0.5 Å, Li₂C at 2.1 Å, C at 2.5 Å"], "other_endings": [], "bonding": "shortest distance across 1.89 Å (Li–O, the film's atom first); contacts within 1.17 times their covalent radii and 0.7 Å of both atoms' shortest: Li–O 5.7 per nm² at 1.89–1.95 Å, C–Sr 5.7 per nm² at 2.71–2.88 Å, Li–Sr 2.8 per nm² at 3.26–3.41 Å", "structure": {"cell_A": [[0.0, 3.992, 0.0], [-17.592, 0.0, 0.0], [0.0, 0.0, 57.6]], "symbols": "O Sr Pd O Sr O O Sr Pd O Sr O O Sr Pd O Sr O O Sr Pd O Sr O O Sr Pd O Sr O O Sr Pd O Sr O O Sr Pd O Sr O O Sr Pd O Sr O O Sr Pd O Sr O O Sr Pd O Sr O O Sr Pd O Sr O O Sr Pd O Sr O O Sr Pd O Sr O O Sr Pd O Sr O O Sr Pd O Sr O O Sr Pd O Sr O O Sr Pd O Sr O O Sr Pd O Sr O O Sr Pd O Sr O O Sr Pd O Sr O C Li Li C C Li Li C C Li Li C C Li Li C C Li Li C C Li Li C C Li Li C C Li Li C C Li Li C C Li Li C C Li Li C C Li Li C C Li Li C C Li Li C C Li Li C C Li Li C C Li Li C C Li Li C C Li Li C C Li Li C C Li Li C C Li Li C C Li Li C C Li Li C C Li Li C C Li Li C C Li Li C C Li Li C C Li Li C C Li Li C", "substrate_atoms": 120, "positions_from_the_learned_potential_A": [[-12.31, 2.0, 7.09], [-10.56, 3.99, 7.23], [-12.31, 1.99, 9.13], [-12.32, 3.99, 9.05], [-14.08, 3.99, 11.0], [-12.31, 1.99, 11.18], [-14.07, 3.99, 13.46], [-12.31, 2.0, 13.63], [-14.07, 3.99, 15.51], [-14.07, 2.0, 15.51], [-12.31, 2.0, 17.39], [-14.07, 3.99, 17.56], [-12.31, 2.0, 19.85], [-10.56, 0.0, 20.02], [-12.31, 2.0, 21.9], [-12.31, 3.99, 21.9], [-14.07, 3.99, 23.78], [-12.31, 2.0, 23.95], [-14.09, 3.96, 26.24], [-12.3, 2.0, 26.4], [-14.16, 3.93, 28.3], [-14.01, 1.94, 28.27], [-12.3, 2.02, 30.09], [-10.56, 0.1, 30.34], [-8.79, 2.0, 7.09], [-7.04, 3.99, 7.23], [-8.79, 1.99, 9.13], [-8.8, 3.99, 9.05], [-10.56, 3.99, 11.0], [-8.79, 1.99, 11.18], [-10.56, 3.99, 13.46], [-8.8, 2.0, 13.63], [-10.56, 3.99, 15.51], [-10.56, 2.0, 15.51], [-8.8, 2.0, 17.39], [-10.56, 3.99, 17.56], [-8.8, 2.0, 19.85], [-7.04, 0.0, 20.02], [-8.8, 2.0, 21.9], [-8.8, 3.99, 21.9], [-10.56, 3.99, 23.78], [-8.8, 2.0, 23.95], [-10.58, 0.04, 26.24], [-8.77, 2.05, 26.4], [-10.58, 0.07, 28.29], [-10.41, 2.06, 28.32], [-8.81, 2.15, 30.23], [-7.18, 0.14, 30.31], [-5.28, 2.0, 7.09], [-3.52, 3.99, 7.23], [-5.28, 1.99, 9.13], [-5.28, 3.99, 9.05], [-7.04, 3.99, 11.0], [-5.28, 1.99, 11.18], [-7.04, 3.99, 13.46], [-5.28, 2.0, 13.63], [-7.04, 3.99, 15.51], [-7.04, 2.0, 15.51], [-5.28, 2.0, 17.39], [-7.04, 3.99, 17.56], [-5.28, 2.0, 19.85], [-3.52, 0.0, 20.02], [-5.28, 2.0, 21.9], [-5.28, 3.99, 21.9], [-7.04, 3.99, 23.78], [-5.28, 2.0, 23.95], [-7.06, 0.06, 26.24], [-5.26, 2.01, 26.42], [-7.14, 0.1, 28.29], [-6.94, 2.1, 28.34], [-5.3, 2.12, 30.2], [-3.54, 3.98, 30.34], [-1.76, 2.0, 7.09], [-0.0, 3.99, 7.23], [-1.76, 1.99, 9.13], [-1.77, 3.99, 9.05], [-3.52, 3.99, 11.0], [-1.76, 1.99, 11.18], [-3.52, 3.99, 13.46], [-1.76, 2.0, 13.63], [-3.52, 3.99, 15.51], [-3.52, 2.0, 15.51], [-1.76, 2.0, 17.39], [-3.52, 3.99, 17.56], [-1.76, 2.0, 19.85], [-0.0, 0.0, 20.02], [-1.76, 2.0, 21.9], [-1.76, 3.99, 21.9], [-3.52, 3.99, 23.78], [-1.76, 2.0, 23.95], [-3.54, 3.99, 26.25], [-1.75, 1.97, 26.41], [-3.57, 3.98, 28.31], [-3.44, 1.99, 28.29], [-1.72, 1.81, 30.13], [-17.45, 3.87, 30.27], [-15.83, 2.0, 7.09], [-14.08, 3.99, 7.23], [-15.83, 1.99, 9.13], [-15.84, 3.99, 9.05], [-0.0, 3.99, 11.0], [-15.83, 1.99, 11.18], [0.0, 3.99, 13.46], [-15.83, 2.0, 13.63], [0.0, 3.99, 15.51], [0.0, 2.0, 15.51], [-15.83, 2.0, 17.39], [0.0, 3.99, 17.56], [-15.83, 2.0, 19.85], [-14.07, 0.0, 20.02], [-15.83, 2.0, 21.9], [-15.83, 3.99, 21.9], [-17.59, 3.99, 23.78], [-15.83, 2.0, 23.95], [-17.56, 3.94, 26.22], [-15.82, 1.95, 26.39], [-17.45, 3.89, 28.25], [-0.03, 1.9, 28.32], [-15.81, 1.87, 30.21], [-14.12, 3.9, 30.34], [-12.96, 2.39, 50.51], [-13.87, 0.5, 50.36], [-11.21, 1.12, 50.24], [-12.07, 3.18, 50.14], [-15.5, 3.99, 48.75], [-10.67, 3.38, 48.48], [-13.6, 2.63, 48.38], [-14.66, 0.69, 48.14], [-12.17, 2.86, 46.7], [-13.23, 0.95, 46.5], [-16.13, 0.22, 46.43], [-11.31, 3.62, 46.22], [-14.71, 0.44, 44.76], [-15.76, 2.52, 44.55], [-12.81, 3.12, 44.47], [-13.86, 1.21, 44.26], [-11.39, 3.34, 42.81], [-12.44, 1.43, 42.6], [-15.35, 0.7, 42.51], [-10.54, 0.12, 42.3], [-13.93, 0.92, 40.86], [-14.98, 3.0, 40.65], [-12.03, 3.6, 40.56], [-13.08, 1.68, 40.35], [-10.61, 3.82, 38.9], [-11.66, 1.91, 38.7], [-14.57, 1.17, 38.61], [-15.62, 3.25, 38.4], [-13.17, 1.42, 36.82], [-14.24, 3.46, 36.7], [-11.19, 0.11, 36.52], [-12.29, 2.15, 36.32], [-15.57, 3.26, 34.89], [-10.89, 2.28, 34.56], [-14.07, 1.53, 34.57], [-15.59, 3.49, 33.66], [-12.85, 1.58, 32.86], [-13.87, 3.77, 32.25], [-10.86, 0.19, 32.24], [-11.91, 2.38, 32.72], [-7.1, 3.72, 50.51], [-8.0, 1.83, 50.36], [-5.35, 2.45, 50.24], [-6.2, 0.52, 50.14], [-9.63, 1.33, 48.75], [-4.81, 0.71, 48.48], [-7.73, 3.96, 48.38], [-8.8, 2.02, 48.14], [-6.31, 0.2, 46.7], [-7.37, 2.28, 46.5], [-10.27, 1.55, 46.43], [-5.45, 0.96, 46.22], [-8.84, 1.77, 44.76], [-9.9, 3.86, 44.55], [-6.95, 0.46, 44.47], [-8.0, 2.54, 44.26], [-5.52, 0.68, 42.81], [-6.58, 2.76, 42.6], [-9.49, 2.03, 42.51], [-4.67, 1.45, 42.3], [-8.07, 2.25, 40.86], [-9.12, 0.34, 40.65], [-6.17, 0.93, 40.56], [-7.22, 3.02, 40.35], [-4.75, 1.16, 38.9], [-5.8, 3.24, 38.7], [-8.71, 2.5, 38.61], [-9.76, 0.59, 38.4], [-7.45, 2.57, 36.82], [-8.46, 0.68, 36.67], [-5.54, 1.31, 36.82], [-6.55, 3.4, 36.56], [-9.64, 0.36, 34.8], [-4.99, 3.54, 35.17], [-7.94, 2.61, 34.45], [-9.11, 0.47, 33.68], [-6.5, 2.35, 32.69], [-7.34, 0.4, 32.21], [-4.88, 1.18, 33.4], [-5.79, 3.24, 33.21], [-1.24, 1.06, 50.51], [-2.14, 3.16, 50.36], [-17.08, 3.79, 50.24], [-0.34, 1.85, 50.14], [-3.77, 2.66, 48.75], [-16.54, 2.05, 48.48], [-1.87, 1.29, 48.38], [-2.93, 3.36, 48.14], [-0.45, 1.53, 46.7], [-1.5, 3.61, 46.5], [-4.4, 2.88, 46.43], [-17.17, 2.29, 46.22], [-2.98, 3.1, 44.76], [-4.03, 1.19, 44.55], [-1.08, 1.79, 44.47], [-2.13, 3.87, 44.26], [-17.25, 2.01, 42.81], [-0.71, 0.1, 42.6], [-3.63, 3.36, 42.51], [-16.4, 2.78, 42.3], [-2.2, 3.58, 40.86], [-3.25, 1.67, 40.65], [-0.3, 2.26, 40.56], [-1.35, 0.35, 40.35], [-16.47, 2.49, 38.9], [-17.53, 0.58, 38.7], [-2.85, 3.83, 38.61], [-3.9, 1.92, 38.4], [-1.31, 0.16, 36.98], [-2.37, 2.19, 36.87], [-16.98, 2.87, 36.61], [-0.5, 0.92, 36.41], [-4.02, 1.51, 35.3], [-16.92, 1.26, 34.49], [-2.2, 0.35, 34.99], [-3.25, 2.36, 34.83], [-1.28, 0.85, 33.11], [-2.17, 2.93, 33.14], [-17.3, 3.65, 32.13], [-0.53, 1.71, 32.6]], "relaxed_positions_A": [[-12.31, 2.0, 7.09], [-10.56, 3.99, 7.23], [-12.31, 1.99, 9.13], [-12.32, 3.99, 9.05], [-14.08, 3.99, 11.0], [-12.31, 1.99, 11.18], [-14.07, 3.99, 13.46], [-12.31, 2.0, 13.63], [-14.07, 3.99, 15.51], [-14.07, 2.0, 15.51], [-12.31, 2.0, 17.39], [-14.07, 3.99, 17.56], [-12.31, 2.0, 19.85], [-10.56, 0.0, 20.02], [-12.31, 2.0, 21.9], [-12.31, 3.99, 21.9], [-14.07, 3.99, 23.78], [-12.31, 2.0, 23.95], [-14.05, 3.97, 26.23], [-12.31, 2.0, 26.39], [-14.04, 3.94, 28.28], [-14.19, 1.95, 28.29], [-12.31, 2.0, 30.07], [-10.58, 0.1, 30.33], [-8.79, 2.0, 7.09], [-7.04, 3.99, 7.23], [-8.79, 1.99, 9.13], [-8.8, 3.99, 9.05], [-10.56, 3.99, 11.0], [-8.79, 1.99, 11.18], [-10.56, 3.99, 13.46], [-8.8, 2.0, 13.63], [-10.56, 3.99, 15.51], [-10.56, 2.0, 15.51], [-8.8, 2.0, 17.39], [-10.56, 3.99, 17.56], [-8.8, 2.0, 19.85], [-7.04, 0.0, 20.02], [-8.8, 2.0, 21.9], [-8.8, 3.99, 21.9], [-10.56, 3.99, 23.78], [-8.8, 2.0, 23.95], [-10.58, 0.04, 26.23], [-8.78, 2.05, 26.4], [-10.59, 0.06, 28.28], [-10.42, 2.06, 28.3], [-8.82, 2.15, 30.23], [-7.19, 0.15, 30.31], [-5.28, 2.0, 7.09], [-3.52, 3.99, 7.23], [-5.28, 1.99, 9.13], [-5.28, 3.99, 9.05], [-7.04, 3.99, 11.0], [-5.28, 1.99, 11.18], [-7.04, 3.99, 13.46], [-5.28, 2.0, 13.63], [-7.04, 3.99, 15.51], [-7.04, 2.0, 15.51], [-5.28, 2.0, 17.39], [-7.04, 3.99, 17.56], [-5.28, 2.0, 19.85], [-3.52, 0.0, 20.02], [-5.28, 2.0, 21.9], [-5.28, 3.99, 21.9], [-7.04, 3.99, 23.78], [-5.28, 2.0, 23.95], [-7.07, 0.06, 26.23], [-5.27, 2.02, 26.41], [-7.16, 0.11, 28.28], [-6.95, 2.1, 28.32], [-5.3, 2.12, 30.18], [-3.54, 3.98, 30.34], [-1.76, 2.0, 7.09], [-0.0, 3.99, 7.23], [-1.76, 1.99, 9.13], [-1.77, 3.99, 9.05], [-3.52, 3.99, 11.0], [-1.76, 1.99, 11.18], [-3.52, 3.99, 13.46], [-1.76, 2.0, 13.63], [-3.52, 3.99, 15.51], [-3.52, 2.0, 15.51], [-1.76, 2.0, 17.39], [-3.52, 3.99, 17.56], [-1.76, 2.0, 19.85], [0.0, 0.0, 20.02], [-1.76, 2.0, 21.9], [-1.76, 3.99, 21.9], [-3.52, 3.99, 23.78], [-1.76, 2.0, 23.95], [-3.54, 3.99, 26.23], [-1.76, 1.97, 26.4], [-3.57, 3.98, 28.3], [-3.45, 1.99, 28.28], [-1.72, 1.83, 30.12], [-17.45, 3.86, 30.27], [-15.83, 2.0, 7.09], [-14.08, 3.99, 7.23], [-15.83, 1.99, 9.13], [-15.84, 3.99, 9.05], [-0.0, 3.99, 11.0], [-15.83, 1.99, 11.18], [0.0, 3.99, 13.46], [-15.83, 2.0, 13.63], [0.0, 3.99, 15.51], [0.0, 2.0, 15.51], [-15.83, 2.0, 17.39], [0.0, 3.99, 17.56], [-15.83, 2.0, 19.85], [-14.07, 0.0, 20.02], [-15.83, 2.0, 21.9], [-15.83, 3.99, 21.9], [-17.59, 3.99, 23.78], [-15.83, 2.0, 23.95], [-17.56, 3.94, 26.21], [-15.84, 1.95, 26.39], [-17.46, 3.89, 28.25], [-0.05, 1.9, 28.29], [-15.81, 1.86, 30.22], [-14.06, 3.92, 30.33], [-12.92, 2.4, 50.56], [-13.82, 0.5, 50.41], [-11.17, 1.13, 50.28], [-12.02, 3.18, 50.19], [-15.45, 3.99, 48.8], [-10.63, 3.38, 48.53], [-13.55, 2.63, 48.43], [-14.62, 0.7, 48.19], [-12.13, 2.87, 46.75], [-13.18, 0.95, 46.55], [-16.09, 0.22, 46.47], [-11.26, 3.62, 46.26], [-14.66, 0.44, 44.81], [-15.72, 2.53, 44.6], [-12.77, 3.12, 44.51], [-13.81, 1.21, 44.3], [-11.34, 3.34, 42.86], [-12.4, 1.44, 42.65], [-15.31, 0.7, 42.56], [-10.49, 0.12, 42.35], [-13.89, 0.92, 40.91], [-14.94, 3.0, 40.7], [-11.99, 3.6, 40.61], [-13.04, 1.69, 40.4], [-10.57, 3.82, 38.95], [-11.62, 1.91, 38.74], [-14.53, 1.18, 38.66], [-15.58, 3.26, 38.44], [-13.15, 1.41, 36.84], [-14.22, 3.46, 36.72], [-11.16, 0.09, 36.54], [-12.27, 2.16, 36.36], [-15.58, 3.26, 34.92], [-10.89, 2.27, 34.57], [-14.09, 1.51, 34.58], [-15.58, 3.46, 33.68], [-12.85, 1.58, 32.87], [-13.85, 3.78, 32.27], [-10.87, 0.18, 32.25], [-11.92, 2.39, 32.72], [-7.06, 3.73, 50.56], [-7.96, 1.84, 50.41], [-5.3, 2.46, 50.28], [-6.16, 0.52, 50.19], [-9.59, 1.33, 48.8], [-4.77, 0.72, 48.53], [-7.69, 3.96, 48.43], [-8.75, 2.03, 48.19], [-6.27, 0.21, 46.75], [-7.32, 2.28, 46.55], [-10.22, 1.55, 46.47], [-5.4, 0.96, 46.26], [-8.8, 1.78, 44.81], [-9.85, 3.86, 44.6], [-6.9, 0.46, 44.51], [-7.95, 2.54, 44.3], [-5.48, 0.68, 42.86], [-6.53, 2.77, 42.65], [-9.44, 2.03, 42.56], [-4.63, 1.45, 42.35], [-8.02, 2.25, 40.91], [-9.07, 0.34, 40.7], [-6.12, 0.94, 40.61], [-7.17, 3.02, 40.4], [-4.7, 1.16, 38.95], [-5.75, 3.24, 38.74], [-8.67, 2.51, 38.66], [-9.72, 0.6, 38.44], [-7.43, 2.57, 36.81], [-8.45, 0.7, 36.69], [-5.52, 1.31, 36.87], [-6.53, 3.41, 36.63], [-9.64, 0.36, 34.84], [-5.0, 3.53, 35.21], [-7.97, 2.59, 34.46], [-9.12, 0.48, 33.7], [-6.52, 2.37, 32.71], [-7.37, 0.42, 32.21], [-4.93, 1.19, 33.44], [-5.81, 3.25, 33.24], [-1.19, 1.07, 50.56], [-2.09, 3.17, 50.41], [-17.03, 3.79, 50.28], [-0.29, 1.85, 50.19], [-3.72, 2.66, 48.8], [-16.49, 2.05, 48.53], [-1.82, 1.3, 48.43], [-2.89, 3.36, 48.19], [-0.4, 1.54, 46.75], [-1.46, 3.61, 46.55], [-4.36, 2.88, 46.47], [-17.13, 2.29, 46.26], [-2.94, 3.11, 44.81], [-3.99, 1.2, 44.6], [-1.04, 1.79, 44.51], [-2.09, 3.87, 44.3], [-17.21, 2.01, 42.86], [-0.67, 0.1, 42.65], [-3.58, 3.36, 42.56], [-16.36, 2.78, 42.35], [-2.16, 3.58, 40.91], [-3.21, 1.67, 40.7], [-0.26, 2.27, 40.61], [-1.31, 0.36, 40.4], [-16.43, 2.49, 38.95], [-17.48, 0.58, 38.74], [-2.8, 3.84, 38.66], [-3.85, 1.93, 38.44], [-1.29, 0.15, 37.02], [-2.33, 2.19, 36.91], [-16.93, 2.85, 36.64], [-0.48, 0.91, 36.46], [-4.02, 1.51, 35.34], [-16.92, 1.25, 34.51], [-2.18, 0.34, 35.02], [-3.24, 2.36, 34.86], [-1.28, 0.84, 33.15], [-2.19, 2.93, 33.15], [-17.3, 3.63, 32.15], [-0.54, 1.7, 32.62]], "largest_force_eV_per_A": 0.071}, "notes_on_the_results": {"warnings": ["The joined cell has rearranged, moving an atom of Li in LiC by 1.3 Å, and another search could end elsewhere."]}, "run_times": ["structure search with the learned potential PET-MAD and D3 (240 atoms): 853 s on 16 vCPUs (AMD EPYC).", "r²SCAN+rVV10 potentials and edges of a bulk crystal in our DFT code, 2 runs (4 to 6 atoms): 5 s each on 16 vCPUs (AMD EPYC).", "HSE06 band edges of a bulk crystal in our DFT code, 2 runs (4 to 6 atoms): 4 to 12 s each on 16 vCPUs (AMD EPYC).", "r²SCAN+rVV10 relaxation of a slab in our DFT code, 3 runs (120 to 240 atoms): 56 to 651 s each on 16 vCPUs (AMD EPYC).", "r²SCAN+rVV10 single point of a slab in our DFT code, 3 runs (120 to 240 atoms): 48 to 275 s each on 16 vCPUs (AMD EPYC, Intel Xeon)."]}